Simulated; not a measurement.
{"title": "Diffusion of Sn through ZrC, as an interstitial", "series": ["Guests in ZrC, between the sites", "Sn in conducting carbides, between the sites"], "method": "Plane-wave PAW DFT in our DFT code, in a neutral periodic cell of the ideal crystal, of fixed size, at 0 K, with no zero-point energy or spin–orbit coupling. The learned potentials PET-MAD-S 1.6 and PET-OMat-S 1.0 proposed starting structures, and give none of the values. r²SCAN relaxed them with quicker settings: a 2×2×2 k-mesh, a smearing of 0.2 eV, coarser grids, larger cores for a host's late metals, and plane waves that fade out around 390 eV. r²SCAN's energies are single points at those structures, on a 5×5×5 mesh (interpolated from a coarser one) with that cutoff at 390 eV and a search for lower electronic and magnetic states, and are extrapolated from a smearing of 0.1 eV to none. PBEsol, RPBE and optB86b-vdW gave single points on the coarse mesh, with spin only where r²SCAN has moments and with those structures stretched to each one's own lattice, and take r²SCAN's correction for the mesh.", "search": "As the barrier was high, each potential led a search of its own. In the one that is kept, the potential found 13 forms and tried 80 paths between them. Over both, r²SCAN made 43 relaxations, screened the saddles that could matter by single points, and made 8 climbing-image elastic bands, from bent starts. No saddle's vibrations were calculated. The search lets the guest push out a host atom that stays near, but adds no other defect to the ideal crystal. This is diffusion through the perfect lattice, while in a real film grain boundaries are often much faster.", "definitions": "The migration barrier is the highest saddle of the lowest path found on which the guest can travel without end, over the defect's lowest form. The highest saddle over the guest's own element is the solution energy plus the barrier. The guest comes from white (β) Sn. The host's formation energy takes its carbon from diamond. A relaxation volume is by how much the defect would swell a free crystal, and directions are on the conventional cell's three axes.", "known_errors": "Interstitials' barriers in compounds haven't been checked against measurements. In tests, a final mesh 1.6 times as dense moved 9 barriers by 0.01 eV on average (0.4% of their size, and 0.03 eV at most), and 21 vacancies' formation energies by 0.03 eV on average (1.4% of their size, and 0.13 eV at most). Cells of twice the size moved 14 barriers by 0.09 eV on average (3.0% of their size, and 0.39 eV at most), and 12 vacancies' formation energies by 0.07 eV on average (2.3% of their size, and 0.29 eV at most). VASP in our DFT code's place moved 7 barriers by 0.01 eV on average (0.3% of their size, and 0.02 eV at most), and 4 vacancies' formation energies by 0.01 eV on average (0.3% of their size, and 0.02 eV at most). The search can miss a lower path or form. Of 53 routes that a test searched again, twice as hard and with other potentials, 4 ended with a saddle or a resting form over 0.1 eV lower, and 2 with one that much higher, by up to 23% of the barrier. ", "host": {"name": "ZrC", "structure": "rock salt", "space_group": "Fm-3m (225)", "r²SCAN lattice constants, Å": [4.712, 4.712, 4.712], "r²SCAN bulk modulus, GPa": 230, "supercell": "128 sites, at least 13.33 Å from their images", "formation energy, eV per atom": {"r²SCAN": -1.06, "PBEsol": -0.93, "RPBE": -0.92, "optB86b-vdW": -0.99}, "r²SCAN mean Bader charges, e": {"Zr": 2.0, "C": -2.0}, "r²SCAN chemical potentials, in eV from the pure elements'": {"Zr-rich (where C vacancies cost nothing)": {"Zr": -0.98, "C": -1.14}, "C-rich": {"Zr": -2.13, "C": 0.0}}}, "values": {"migration barrier, eV": {"r²SCAN": 3.5, "PBEsol": 4.05, "RPBE": 3.66, "optB86b-vdW": 3.76}, "solution energy, eV": {"r²SCAN": 8.61, "PBEsol": 8.14, "RPBE": 8.3, "optB86b-vdW": 8.43}, "highest saddle over the guest's own element, eV": {"r²SCAN": 12.11, "PBEsol": 12.19, "RPBE": 11.96, "optB86b-vdW": 12.19}, "directions": "That barrier is for travel in all three dimensions.", "with the guest never resting on a host atom's site": {"lowest such form over the lowest of all, eV": {"r²SCAN": 1.85, "PBEsol": 2.57, "RPBE": 2.2, "optB86b-vdW": 2.31}, "migration barrier from that form, eV": {"r²SCAN": 1.66, "PBEsol": 1.48, "RPBE": 1.46, "optB86b-vdW": 1.45}}, "agreement": "r²SCAN, PBEsol, RPBE and optB86b-vdW put the migration barrier from 3.50 to 4.05 eV, a spread of 16% of r²SCAN's value."}, "rates": {"about": "Each is log₁₀ of a rate in s⁻¹, as ν exp(−E/kT) with that functional's energy. ν is 3.6 THz, the frequency in a sine-shaped well of the limiting hop's r²SCAN height, length and mass. That leaves out the entropy and the number of equivalent hops, which can add two or more decades, and an error of 0.1 eV is 0.75 decades at 400 °C.", "one interstitial's passages over the highest saddle": {"100 °C": {"r²SCAN": -34.7, "PBEsol": -42.1, "RPBE": -36.9, "optB86b-vdW": -38.2}, "400 °C": {"r²SCAN": -13.7, "PBEsol": -17.7, "RPBE": -14.8, "optB86b-vdW": -15.6}, "800 °C": {"r²SCAN": -3.9, "PBEsol": -6.4, "RPBE": -4.6, "optB86b-vdW": -5.1}}}, "the lowest form, in r²SCAN": {"form": "The guest is on a site of C, 0.07 Å from its centre. An atom of C (2.2 Å from the guest) lies off the sites, 1.52 Å from an atom of C.", "guest's nearest atoms' distances, Å": {"C": [2.23], "Zr": [2.6, 2.6, 2.64, 2.64, 2.64, 2.68]}, "guest's Bader charge, e": -0.49, "guest's Bader volume, Å³": 20.0, "guest's moment, μB": 0.0, "relaxation volume, Å³": 27.0, "atoms around the guest (x y z from it, Å)": "C 1.09 -1.61 -1.10; Zr 0.02 0.06 2.60; Zr -2.60 0.06 -0.01; Zr 2.63 0.12 -0.08; Zr 0.09 0.12 -2.63; Zr 0.04 2.64 -0.04; Zr -0.22 -2.66 0.21; C 2.16 -2.24 -0.22; C 0.22 -2.24 -2.17; C -2.36 0.06 2.35; C -2.33 0.06 -2.40; C 2.40 0.06 2.33; C 0.00 -2.33 2.41; C -2.42 -2.33 0.00; C -2.34 2.43 -0.02; C 0.02 2.43 2.35; C 0.04 2.43 -2.41; C 2.41 2.44 -0.04"}, "the highest saddle, in r²SCAN": {"on a hop in which": "the guest moves 2.32 Å", "guest's nearest atoms' distances, Å": {"C": [2.0, 2.0], "Zr": [2.39, 2.39]}, "guest's Bader charge, e": 0.72, "guest's Bader volume, Å³": 14.0, "guest's moment, μB": 0.0, "relaxation volume, Å³": 30.4, "atoms around the guest (x y z from it, Å)": "C 1.41 0.00 -1.42; C -1.42 0.00 1.41; Zr 1.69 0.01 1.69; Zr -1.69 -0.01 -1.69; C 1.21 -2.28 1.21; C 1.21 2.28 1.21; C -1.22 2.28 -1.22; C -1.22 -2.29 -1.22; Zr 1.22 2.36 -1.22; Zr 1.21 -2.36 -1.23; Zr -1.23 2.36 1.22; Zr -1.23 -2.36 1.21"}, "path": {"about": "Energies here are r²SCAN's with the quicker settings, over form A, which is the lowest with the final ones. These hops can be repeated without end, and each round advances the guest by 1.67 Å along [0 1 1] on average.", "forms": {"A": {"energy, eV": 0.0, "form": "The guest is on a site of C, 0.07 Å from its centre. An atom of C (2.2 Å from the guest) lies off the sites, 1.52 Å from an atom of C."}, "B": {"energy, eV": 1.82, "form": "The guest lies off the sites, 2.01 Å from the nearest."}}, "hops": [{"from": "B", "to": "B", "in which": "the guest moves 2.32 Å", "top, eV": 3.53}]}, "run_times": ["r²SCAN relaxation of the perfect supercell, in our DFT code (128 atoms): 56 s on 16 vCPUs (AMD EPYC).", "r²SCAN single points at the full cutoff, on the fine mesh with a search for lower electronic states, and on the coarse mesh, in our DFT code (128 atoms): 667 s on 16 vCPUs (AMD EPYC).", "single points in PBEsol, RPBE, optB86b-vdW, in our DFT code (128 atoms): 83 s on 8 vCPUs (AMD EPYC).", "relaxations of a reference crystal or molecule in each functional, in our DFT code, 8 runs (2 to 8 atoms): 4 to 49 s each on 8 vCPUs (AMD EPYC).", "a search for forms and paths with the learned potential PET-OMat-S 1.0, which only proposes structures, 2 runs (129 atoms): 941 to 3,410 s each on 8 vCPUs (AMD EPYC, Intel Xeon).", "a stretch of the search for the lowest path, which is many r²SCAN relaxations and elastic bands, in our DFT code, 2 runs (129 atoms): 108 to 182 s each on one H100.", "a search for forms and paths with the learned potential PET-MAD-S 1.6, which only proposes structures (129 atoms): 5,791 s on 8 vCPUs (AMD EPYC).", "r²SCAN single points at the full cutoff, on the fine mesh with a search for lower electronic states, and on the coarse mesh, in our DFT code, 4 runs (129 atoms): 27 to 30 s each on one H100.", "single points in PBEsol, RPBE, optB86b-vdW, in our DFT code (129 atoms): 25 s on one H100."]}